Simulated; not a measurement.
{"formula": "GdO(OH)", "space_group": "P2_1/m", "property": "band gap", "method": {"name": "HSE06, without phonons or spin–orbit coupling", "program": "dft", "known_error": "In our tests on crystals other than halides to which it gave 4 to 6 eV, HSE06 missed 14 measured band gaps by 0.4 eV on average, nearly always too narrow, and 28 edges of absorption by as much, either way."}, "notes": ["HSE06 with spin–orbit coupling isn't set up here for magnets.", "Coordinates of k are in the reciprocal axes of the conventional cell.", "The remaining notes are on the crystal's structure and ground state.", "r²SCAN can choose the wrong magnetic order, or give one to a crystal that really has none."], "structure": {"cell": {"a": 4.342, "b": 3.711, "c": 6.079, "beta": 108.7}, "sites": [["Gd", "2e", 0.1673, 0.25, 0.31], ["O", "2e", 0.7357, 0.25, 0.4528], ["O", "2e", 0.7467, 0.25, 0.9387], ["H", "2e", 0.5198, 0.25, 0.9252]], "relaxed_in": "r²SCAN", "starting_structure": "a guess, made by putting other elements into another crystal's structure, and relaxing or resizing it with learned potentials"}, "values": {"band_gap_eV": 5.51, "gap_type": "indirect", "valence_top_at": "zone-boundary point k = (0, 0, 0.5)", "conduction_bottom_at": "Γ", "least_direct_gap_eV": 5.59, "least_direct_gap_at": "Γ", "band_gap_with_spin_orbit_eV": null}, "ground_state": {"method": "r²SCAN", "program": "dft", "energy_above_hull_meV_per_atom": 0, "band_gap_eV": 4.38, "magnetic_order": "antiferromagnetic"}, "notes_on_the_results": {"notes": ["The remaining notes are on the crystal's structure and ground state.", "The crystal's relaxation began in space group P2_1 with 8 atoms in the primitive cell, and ended within 0.03 Å of the higher symmetry of space group P2_1/m."]}, "run_times": {"this_property": ["HSE06 single point with band energies (8 atoms, 75 k-points, bands at 9 k-points, spin-polarised): 36 s on 16 vCPUs (Intel Xeon)."]}}